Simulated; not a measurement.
{"property": "segregation of a dopant, solute or vacancy to a planar fault", "host": "SiC", "host_structure": "4H", "fault": "quadruple Shockley stacking fault (4,4) on (0 0 0 1)", "guest": "Te on a site of Si, neutral", "series": ["Guests on sites of Si at the quadruple Shockley stacking fault (4,4) on (0 0 0 1) in 4H-SiC"], "definition": "A segregation energy is that of the cell with the guest at a site, less that with it at the reference, 14.2 Å from the fault's middle. A negative one means that the fault binds the guest. The fault's numbers are Zhdanov's, counted towards the Si face. The record is for this charge alone, which needn't be the stable one. The perfect crystal has two unlike sites, and the reference is the lower, which is hexagonal. Far from the fault the cubic one lies 0.000 eV higher in r²SCAN, and that much of such a site's energy isn't the fault's doing.", "method": "r²SCAN in VASP 6.6.1, with plane waves and PAW, in a fixed periodic cell of 288 sites, in which the faults lie 30 Å apart and the guest 10.7 Å from its images. The learned potential PET-MAD, which knows no charge, relaxed 24 starts, with the guest or its neighbours pushed off each site. r²SCAN relaxed every atom, from each ideal site, and from six pushes of the guest or a neighbour, shaken and without symmetry. It took the PAW files C, Si and Te_GW, and our own optimiser moved the atoms. Any Bader charges are critic2's, on VASP's grid, and any moments are within the PAW spheres. The plane waves had a cutoff of 500 eV, with Gaussian smearing of 0.01 eV, and energies are taken to zero width. The k-mesh was 2×2×1, shifted off Γ. Each final structure was run with and without spin, unless it had closed shells and a gap of over 0.4 eV, and the lower state kept. HSE06 and PBEsol repeated the main sites as single points on r²SCAN's structures, at 500 and 500 eV. The structures were scaled by 1.001 for PBEsol, which brings the pure host to that functional's own volume. HSE06 began from r²SCAN's spin, at the one k-point (¼, ¼, ¼) and with a coarser grid for the orbitals, and its energies add r²SCAN's change from those to its own mesh and grid. There is no spin–orbit coupling, and no vibration or temperature. Neighbours are listed out to 2.30 Å, or to 1.22 times the nearest one's distance if that is more. The clean fault's and the perfect crystal's values are from smaller cells, with their own meshes and cutoffs.", "known_errors": "No segregation energy has been checked against a measurement. Wider or longer cells moved ten guests' energies by 0.003 eV (3%) on average, and at most by 0.019. A search with about three times the starts, and harder shakes, changed one of 32 cases drawn at random by over 0.01 eV: an interstitial H, by 0.08. None of those guests had a lone pair. Any checks and tests that are quoted were made in another program, our DFT code, on like cells. On 33 cases in semiconductors, the two programs' segregation energies differed on average by 0.005 eV (2%) in r²SCAN and 0.004 (2%) in HSE06, and at most by 0.04 of 1.5 eV.", "doubts": ["Some of these results are doubtful; see the notes after them."], "segregation_energy_on_the_site_nearest_the_fault's_middle_eV": {"r2SCAN": -0.155, "HSE06": -0.133, "PBEsol": -0.176}, "lowest_site_near_the_fault": {"height_ang": 4.09}, "sites": [{"height_ang": -0.95, "segregation_energy_eV": {"r2SCAN": -0.155, "HSE06": -0.133, "PBEsol": -0.176}, "r2SCAN": {"without_the_guest": {"stacking": "hexagonal", "neighbours_ang": "3 C at 1.885, 1 C at 1.893"}, "neighbours_ang": "3 C at 2.085, 1 C at 2.259", "move_off_the_site_ang": 0.35, "bader_charge_e": 1.2, "gap_on_a_mesh_that_misses_the_band_edges_eV": 0.54}}, {"height_ang": 1.57, "r2SCAN": {"without_the_guest": {"stacking": "cubic", "neighbours_ang": "4 C at 1.884"}, "neighbours_ang": "1 C at 2.096, 2 C at 2.108, 1 C at 2.201", "move_off_the_site_ang": 0.33, "bader_charge_e": 1.2, "gap_on_a_mesh_that_misses_the_band_edges_eV": 0.55}}, {"height_ang": -3.46, "r2SCAN": {"without_the_guest": {"stacking": "cubic", "neighbours_ang": "4 C at 1.884"}, "neighbours_ang": "2 C at 2.080, 1 C at 2.092, 1 C at 2.223", "move_off_the_site_ang": 0.32, "bader_charge_e": 1.2, "gap_on_a_mesh_that_misses_the_band_edges_eV": 0.61}}, {"height_ang": 4.09, "r2SCAN": {"without_the_guest": {"stacking": "cubic", "neighbours_ang": "3 C at 1.883, 1 C at 1.888"}, "neighbours_ang": "2 C at 2.079, 1 C at 2.086, 1 C at 2.228", "move_off_the_site_ang": 0.33, "bader_charge_e": 1.2, "gap_on_a_mesh_that_misses_the_band_edges_eV": 0.6}}, {"height_ang": -13.53, "segregation_energy_eV": {"r2SCAN": 0.0}, "r2SCAN": {"without_the_guest": {"stacking": "cubic", "neighbours_ang": "4 C at 1.884"}, "neighbours_ang": "1 C at 2.110, 2 C at 2.118, 1 C at 2.209", "move_off_the_site_ang": 0.35, "bader_charge_e": 1.2, "gap_on_a_mesh_that_misses_the_band_edges_eV": 0.57}}, {"height_ang": 14.15, "role": "the reference", "stands_at_eV": 0.0, "r2SCAN": {"without_the_guest": {"stacking": "hexagonal", "neighbours_ang": "3 C at 1.885, 1 C at 1.892"}, "neighbours_ang": "3 C at 2.095, 1 C at 2.264", "move_off_the_site_ang": 0.36, "bader_charge_e": 1.1, "gap_on_a_mesh_that_misses_the_band_edges_eV": 0.56}}], "relaxation_volume_at_the_reference_from_the_cell's_pressure_r2SCAN_ang3": 11.1, "clean_fault_r2SCAN": {"energy_mJ_per_m2": -4.2, "expansion_along_the_normal_ang": -0.015, "volume_for_each_site_ang3": 10.31}, "perfect_crystal_r2SCAN": {"space_group": "P6_3mc (186)", "unstrained_cell_to_which_the_indices_refer": {"a_ang": 3.076, "b_ang": 3.076, "c_ang": 10.071, "alpha": 90.0, "beta": 90.0, "gamma": 120.0}, "bulk_modulus_at_fixed_shape_and_sites_GPa": 228, "unstrained_gap_on_its_own_denser_mesh_eV": 2.61}, "structures_r2SCAN": {"about": "The atoms are those nearest the guest, in Å from it, with z along the fault's normal.", "cell_ang": [[9.228, -5.328, 0.0], [0.0, 10.655, 0.0], [0.0, 0.0, 30.199]], "at_a_height_of_-0.95_ang": ["Te 0.000 0.000 0.000", "C -1.787 -1.031 -0.294", "C -0.002 2.064 -0.294", "C 1.787 -1.034 -0.293", "C 0.000 0.000 2.259", "Si -0.001 1.789 -2.195", "Si 1.548 -0.895 -2.195", "Si -1.550 -0.894 -2.196", "Si 1.574 2.738 0.371", "Si 3.159 -0.006 0.371", "Si -1.584 -2.734 0.371", "Si -3.160 -0.005 0.371", "Si 1.583 -2.734 0.371", "Si -1.576 2.739 0.371", "C -1.552 0.895 -2.792", "C -0.001 -1.791 -2.792", "C 1.550 0.895 -2.792", "Si -0.001 1.789 2.862", "Si 1.549 -0.895 2.862", "Si -1.550 -0.895 2.862"], "at_the_reference": ["Te 0.000 0.000 0.000", "C -1.797 -1.038 -0.279", "C 1.797 -1.040 -0.279", "C -0.001 2.076 -0.280", "C 0.000 0.000 2.264", "Si 1.551 -0.896 -2.176", "Si 0.000 1.791 -2.176", "Si -1.551 -0.896 -2.176", "Si 1.573 2.740 0.383", "Si 3.159 -0.008 0.383", "Si -1.586 -2.734 0.383", "Si 1.586 -2.735 0.383", "Si -3.160 -0.007 0.383", "Si -1.575 2.740 0.383", "C 1.550 0.895 -2.777", "C 0.000 -1.791 -2.777", "C -1.551 0.895 -2.777", "Si -1.549 -0.894 2.870", "Si 1.548 -0.895 2.870", "Si -0.001 1.788 2.870"]}, "notes_on_the_results": {"doubts": ["Every method takes the structures that r²SCAN prefers. At one or more sites, PBEsol probably prefers another form, so from its own lowest structures its energies would differ."]}, "run_times": ["r²SCAN relaxation of the perfect crystal, in VASP (8 atoms): 614 s on 16 vCPUs (AMD EPYC).", "r²SCAN relaxation of a fault, with single points of it and of the perfect crystal, in VASP (24 atoms): 314 s on 32 vCPUs (AMD EPYC).", "a search of a guest's sites and forms on the learned potential PET-MAD (288 atoms): 161 s on 16 vCPUs (AMD EPYC).", "r²SCAN runs of the wide cell without a guest, in VASP, 2 runs (288 atoms): 826 to 7,071 s each on 32 vCPUs (AMD EPYC).", "r²SCAN relaxation and single point of a guest at one site, in VASP, 42 runs (288 atoms): 2,886 to 16,252 s each on 32 vCPUs (AMD EPYC, Intel Xeon).", "HSE06 single points on r²SCAN's structures, in VASP, 4 runs (288 atoms): 2,274 to 3,046 s each on 32 vCPUs (AMD EPYC, Intel Xeon).", "PBEsol search for the perfect crystal's volume, in VASP (8 atoms): 41 s on 16 vCPUs (AMD EPYC).", "PBEsol single points on r²SCAN's structures, in VASP, 4 runs (288 atoms): 654 to 2,476 s each on 32 vCPUs (AMD EPYC)."]}